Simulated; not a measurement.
{"formula": "AuGa5Te8", "space_group": "P-42m", "property": "effective masses", "method": {"name": "r²SCAN+rVV10 without spin–orbit coupling or phonons, as the bare bands' conductivity masses, averaged over each edge's carriers at 300 K", "program": "The DFT code and BoltzTraP2 26.3.1", "known_error": "In our tests against HSE06 with spin–orbit coupling, r²SCAN's mean masses were 8% off for the electrons of 12 semiconductors and 13% off for the holes of nine, which were mostly too light."}, "notes": ["A carrier's mass is the harmonic mean over directions.", "The distance to the next band is the least at one k-point, among the states within 0.1 eV of the edge.", "Spin–orbit coupling on its heavy atoms can change the masses markedly.", "The remaining notes are on the crystal's structure and ground state.", "Without spin–orbit coupling, a narrow gap in r²SCAN+rVV10 of a compound of Sb, Te, Hg or Tl can be too wide as well as too narrow.", "With spin–orbit coupling a gap in r²SCAN+rVV10 is usually too narrow, so it needn't be nearer the real one than the gap without."], "caution": "Some of these results are doubtful; see the notes after them.", "structure": {"cell": {"a": 5.917, "c": 12.151}, "sites": [["Au", "1a", 0, 0, 0], ["Ga", "1b", 0.5, 0.5, 0.5], ["Ga", "4m", 0, 0.5, 0.2492], ["Te", "4n", 0.23, 0.23, 0.3867], ["Te", "4n", 0.2715, 0.2715, 0.8783]], "relaxed_in": "r²SCAN+rVV10", "starting_structure": "a guess, made by putting other elements into a structure that a learned potential had relaxed, and scaling its cell"}, "values": {"electron_mass_mₑ": 0.22, "electron_masses_by_direction_mₑ": {"in the ab plane": 0.2, "along c": 0.27}, "electron_density_of_states_mass_mₑ": 0.21, "effective_density_of_conduction_states_at_300_K_per_cm3": 2.5e+18, "conduction_bottom_at": "Γ", "distance_to_the_next_conduction_band_eV": 0.0, "hole_mass_mₑ": 0.69, "hole_masses_by_direction_mₑ": {"in the ab plane": 0.5, "along c": 2.7}, "hole_density_of_states_mass_mₑ": 2.7, "effective_density_of_valence_states_at_300_K_per_cm3": 1.1e+20, "valence_top_at": "A", "distance_to_the_next_valence_band_eV": 0.0}, "ground_state": {"method": "r²SCAN+rVV10", "program": "dft", "energy_above_hull_meV_per_atom": 9, "magnetic_order": "none"}, "notes_on_the_results": {"notes": ["With spin–orbit coupling the valence top is at Γ, so the holes' masses may differ from these.", "The remaining notes are on the crystal's structure and ground state.", "Another structure of this formula, one built by analogy with a form of AgIn₅Te₈, in space group C2, lies 5 meV per atom below the crystal."]}, "run_times": {"this_property": ["r²SCAN+rVV10 single point with band energies, 6 runs (14 atoms, 64 k-points): from 13 s (bands at 24 k-points) to 80 s (bands at 320 k-points) on 16 vCPUs, summing to 4.8 min.", "r²SCAN+rVV10 single point with band energies (14 atoms, 64 k-points, bands at 1 k-point): 20 s on 4 vCPUs (AMD EPYC).", "BoltzTraP2, band interpolation and Boltzmann transport (14 atoms, 6 bands, 598 irreducible k-points): 10 s on 4 vCPUs (AMD EPYC).", "Together these used 80 vCPU-minutes."]}}